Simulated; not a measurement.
{"property": "local vibrational modes of a defect", "host": "rhombohedral LaAlO₃", "formula": "LaAlO3", "defect": "Mg on a site of Al paired with an interstitial H", "symbol": "Mg_Al–H_i", "charge": "-2", "space_group_of_the_host": "R-3c", "series": ["Local modes of an interstitial H paired with another defect, in rhombohedral LaAlO₃", "Local modes of Mg_Al–H_i in rhombohedral LaAlO₃, by charge", "Local modes of Mg_Al–H_i(-2) across hosts"], "method": "Every value is calculated by DFT, and not measured, in the plane-wave PAW program VASP 6.6.1, and is in the meta-GGA r²SCAN unless it's under another method's name. The cell has 160 sites, on the lattice of r²SCAN in our DFT code, with one mean-value k-point, a cutoff of 500 eV and the PAW files Al, H_GW, La_GW, Mg and O_GW_new. Its charge has a uniform background, and its forces no correction for that. Each run began with a rough one in PBEsol, from neutral atoms, whose mismatch in charge can set off a BRMIX warning there. The form and spin that it starts from were the lowest at this charge in HSE06, in a search of many sites, shapes and spins in our DFT code, on an earlier build, in which this charge is stable for some Fermi levels. That leaves out states whose carrier spreads into the host's bands. Such a search misses a lower form in about 4% of cases. r²SCAN relaxed that start, and moved the light atom (H#1) by ±0.02 Å along three axes. The other force constants began as the perfect supercell's in r²SCAN, with guessed springs for new bonds. Those that a local mode needs were then calculated, by further moves along it, until at least 95% of it lay along calculated moves. That analysis is by our own code. To compare methods, the GGAs PBEsol and RPBE were each set to relax the defect in that cell, and to move it there along the highest of those modes, up to three (only the highest of a degenerate set), allowing for a small change in their shape. All keep that one lattice. Each method's own would change its values. There is no dispersion term, spin–orbit coupling, temperature or zero-point expansion of the lattice.", "lab_check": "For modes of H, r²SCAN passed a check against 43 measured lines, mostly stretches, in Si, Ge, III–V and II–VI compounds and oxides. Taking the anharmonic fundamental where one is given, it was 3.3% off on average and 12% at worst, and its changes between defects in one host were 15% off, with the right sign in all 61 that were over 3%. Ten of those stretches have only a harmonic value, which was 5% too high on average. With the same anharmonic shifts, HSE06 was about 4% off (mostly too high), PBEsol 6% (mostly too low) and RPBE 3%. Over both H and heavier atoms, 45 isotope shifts were 4.6% off. Most of the measured lines were read in abstracts, reviews and tables, and no mode in a gap of the host's bands was among them.", "known_error": "Most defects' modes in such crystals differ by under 3% between this cell and a smaller one. But among those for which the smaller was given up, as here, they differed by up to 15%, and no cell larger than this one was tried. Harder PAW files at 950 eV changed 115 defects' modes by 0.5% on average and 7% at most. Moving every atom changed three defects' by at most 0.2%. A mode near a band's edge can count as local in one cell and not in another, and one can be missed if it's weakly localised, above all in a gap, or if it lies mostly on a displaced neighbour. Under 1,000 cm⁻¹ HSE06's values, which come from its forces, are now and then rough. ", "definitions": "A local mode here lies outside the perfect crystal's phonon bands (over 1% above their top, or in a gap and 2.5% clear of them), and has at least 30% of its kinetic energy on the light atoms and their neighbours. The defect's other atoms may have modes of their own, which are given apart, and only where they were calculated and lie over 2% above the bands. The point group is that of the atoms within about 3 Å of the defect, to 0.05 Å. Modes that it makes degenerate are given as one, at their mean, since the cell's shape and its k-points can split them, and can lower the point group too. Wavenumbers are harmonic unless they're called anharmonic, and are for each element's commonest isotope. Whether a mode shows in infrared absorption or Raman scattering isn't calculated. A light atom's force constants and own wavenumbers are with every other atom held, along its three principal axes, and aren't lines of a spectrum. Its quartiles are those of the wavenumbers among which its kinetic energy along that axis is shared once all atoms move. Inside the host's bands these are rough, since they rest mostly on the perfect crystal's force constants, and are no sharp lines. A small v is a vacancy.", "notes": ["A smaller cell, of 80 sites, was tried first and given up. A light atom's bond came out 8.5% off the search's.", "In a cell of 80 sites with one k-point its structure, its electrons or its highest mode changed, so the methods aren't compared there, and HSE06 wasn't run.", "Its values may then still depend on the cell's size and the k-points."], "structure_in_r²SCAN": {"shape": "One H lies between the sites, with 2 La at 2.00 Å, 4 O at 2.04 to 2.34 Å and 1 Mg at 2.11 Å. One Mg lies on a 6-fold site of Al, with 6 O at 1.99 to 2.06 Å and 1 H at 2.11 Å. Those two atoms are 2.11 Å apart.", "point_group": "C1", "atoms_Å": {"H#1": "0.000 0.000 0.000", "La#2": "1.609 0.963 -0.697", "La#3": "-1.108 -0.653 1.532", "O#4": "0.250 -1.876 -0.770", "O#5": "-1.300 1.278 -0.923", "Mg#6": "-1.061 -0.604 -1.718", "O#7": "1.520 -0.715 1.597", "O#8": "0.328 1.808 1.442"}, "largest_force_left_eV/Å": 0.007}, "electrons_in_r²SCAN": {"net_spin_μB": 0, "least_gap_within_one_spin_at_the_k_point_eV": 2.84, "energies_of_other_net_spins_above_it_unrelaxed_eV": {"2 μB": 3.22}}, "top_of_the_host's_phonon_bands_in_r²SCAN": "767 cm⁻¹, from the force constants of a perfect cell of 160 sites. Those lack the long-range field of the longest longitudinal optical waves, which may lie higher, or in a gap. Without that field a gap among the optical bands can also close, and a mode in it then isn't listed.", "local_modes": [{"r²SCAN_wavenumber_cm⁻¹": 1846, "degeneracy": 1, "lies": "141% above the host's phonon bands", "shares_of_its_kinetic_energy": {"H#1": 0.99}, "moves_for_a_longest_of_1": {"H#1": "0.68 0.45 -0.58"}, "changes_of_bonds_with_those_moves": {"H#1–La#3": 0.97, "H#1–La#2": -0.97, "H#1–O#5": -0.11, "H#1–O#4": 0.11}, "direction_of_H#1's_move": "55° from the c axis", "isotopes_in_r²SCAN": [{"change": "D in place of H at H#1", "wavenumber_cm⁻¹": 1312, "shift_cm⁻¹": -534.6, "ratio_of_H's_to_D's": 1.407}], "by_method_cm⁻¹": {"r²SCAN": 1846, "PBEsol": 1789, "RPBE": 1822}, "methods'_range_as_%_of_their_mean": 3.2}, {"r²SCAN_wavenumber_cm⁻¹": 1170, "degeneracy": 1, "lies": "53% above the host's phonon bands", "shares_of_its_kinetic_energy": {"H#1": 0.94, "O#5": 0.03, "O#4": 0.02}, "moves_for_a_longest_of_1": {"H#1": "0.58 -0.81 0.06"}, "changes_of_bonds_with_those_moves": {"H#1–O#5": 0.95, "H#1–O#4": -0.84, "H#1–Mg#6": 0.1, "H#1–O#7": -0.68, "H#1–O#8": 0.53}, "direction_of_H#1's_move": "87° from the c axis", "isotopes_in_r²SCAN": [{"change": "D in place of H at H#1", "wavenumber_cm⁻¹": 856, "shift_cm⁻¹": -313.9, "ratio_of_H's_to_D's": 1.367}], "by_method_cm⁻¹": {"r²SCAN": 1170, "PBEsol": 1071, "RPBE": 1114}, "methods'_range_as_%_of_their_mean": 8.8}, {"r²SCAN_wavenumber_cm⁻¹": 1114, "degeneracy": 1, "lies": "45% above the host's phonon bands", "shares_of_its_kinetic_energy": {"H#1": 0.92, "O#4": 0.04, "O#5": 0.02}, "moves_for_a_longest_of_1": {"H#1": "0.44 0.37 0.82"}, "changes_of_bonds_with_those_moves": {"H#1–La#3": -0.26, "H#1–La#2": -0.25, "H#1–O#5": 0.46, "H#1–O#4": 0.64, "H#1–Mg#6": 0.99, "H#1–O#7": -0.76, "H#1–O#8": -0.88}, "direction_of_H#1's_move": "35° from the c axis", "isotopes_in_r²SCAN": [{"change": "D in place of H at H#1", "wavenumber_cm⁻¹": 824, "shift_cm⁻¹": -289.6, "ratio_of_H's_to_D's": 1.351}], "by_method_cm⁻¹": {"r²SCAN": 1114, "PBEsol": 1089, "RPBE": 1087}, "methods'_range_as_%_of_their_mean": 2.4}], "light_atoms_in_r²SCAN": [{"atom": "H#1", "neighbours_Å": {"La#3": 2.0, "La#2": 2.0, "O#5": 2.043, "O#4": 2.043, "Mg#6": 2.108, "O#7": 2.318, "O#8": 2.336}, "principal_axes": [{"axis": "-0.68 -0.45 0.58", "force_constant_eV/Å²": 12.5, "own_wavenumber_cm⁻¹": 1839, "quartiles_cm⁻¹": [1850, 1850, 1850]}, {"axis": "-0.58 0.81 -0.06", "force_constant_eV/Å²": 4.78, "own_wavenumber_cm⁻¹": 1135, "quartiles_cm⁻¹": [1170, 1170, 1170]}, {"axis": "0.44 0.37 0.81", "force_constant_eV/Å²": 4.29, "own_wavenumber_cm⁻¹": 1075, "quartiles_cm⁻¹": [1110, 1110, 1110]}], "harmonic_zero_point_energy_saved_by_D_meV": 72}], "bonds_by_method_Å": {"mean from H#1 to La#3 and La#2": {"r²SCAN": 2.0, "PBEsol": 2.019, "RPBE": 2.002}}, "host_crystal": {"primitive_cell_Å": ["-2.6844 1.5498 4.3704", "-2.6844 -1.5498 -4.3704", "0.0000 -3.0997 4.3704"], "supercell_matrices": {"160 sites": [[-1, 1, -1], [-1, 1, 3], [3, 1, -1]]}}, "run_times": ["r²SCAN relaxation, force constants and local modes, in VASP, in the small cell (81 atoms): 5,018 s on 16 vCPUs (Intel Xeon).", "r²SCAN relaxation, force constants and local modes, in VASP, in the main cell, begun again by direct minimisation as density mixing had failed (161 atoms): 18,017 s on 16 vCPUs (Intel Xeon).", "r²SCAN relaxation and displacements, in VASP, in the small cell (81 atoms): 4,483 s on 16 vCPUs (AMD EPYC).", "PBEsol relaxation and displacements, in VASP, in the main cell, begun again by direct minimisation as density mixing had failed (161 atoms): 7,796 s on 16 vCPUs (Intel Xeon).", "RPBE relaxation and displacements, in VASP, in the main cell, begun again by direct minimisation as density mixing had failed (161 atoms): 8,858 s on 16 vCPUs (AMD EPYC).", "r²SCAN single point at another spin, in VASP, in the main cell (161 atoms): 708 s on 32 vCPUs (Intel Xeon)."]}